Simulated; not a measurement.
{"material": "amorphous Si₅₆Al₃₉Ti₅ oxide", "family": "silicate, aluminate and oxynitride glasses", "design": {"Al": 39, "Mg": 0, "Sr": 0, "La": 0, "Y": 0, "Sc": 0, "Ta": 0, "Ti": 5, "nitrogen": 0}, "nominal_atomic_percent": {"Si": 19.96, "Al": 13.9, "Ti": 1.78, "O": 64.35}, "method": "One small cell of this glass, which a learned potential quenched from the melt. r²SCAN in the DFT code relaxed the atoms without spin, in a cell whose volume the potential had set, and HSE06 was run on the result. A gap lies between a cell's highest filled and lowest empty levels at Γ, so tail and defect states count. The formation energy is from the elements' crystals and O₂ and N₂ molecules, with no correction. The quench is many orders of magnitude faster than any real melt's, and the glass has no hydrogen or pores, so a deposited film may be denser or lighter. This composition may crystallise or unmix when it is really melted.", "check_against_measurements": "None of these values has been checked against measurements.", "atoms_in_the_cell": {"Al": 12, "O": 52, "Si": 16, "Ti": 1}, "shows_crystalline_order": false, "formation_energy_ev_per_atom": -3.009, "r2scan_gap_ev": 4.041, "hse06_gap_ev": 5.426, "relaxation": {"converged": true, "steps": 6, "energy_change_ev": -0.078, "largest_force_left_ev_per_angstrom": 0.018}, "structure_from_the_learned_potential": {"cubic_cell_side_angstrom": 10.418, "positions_angstrom": {"Al": [[2.988, 6.086, 0.426], [5.51, 7.862, 3.787], [6.047, 0.693, 2.986], [6.033, 6.741, 9.967], [9.842, 8.441, 8.223], [3.894, 8.797, 9.925], [3.367, 6.273, 8.255], [2.186, 3.443, 2.649], [2.359, 4.854, 5.601], [6.644, 9.385, 1.095], [0.175, 6.34, 9.631], [3.046, 0.9, 3.037]], "O": [[0.597, 9.347, 1.637], [4.428, 2.172, 9.966], [1.186, 0.839, 6.124], [8.356, 4.257, 2.151], [5.659, 4.472, 2.791], [5.587, 8.468, 10.416], [3.2, 4.406, 3.984], [1.422, 6.269, 5.321], [9.76, 1.948, 4.745], [6.728, 5.991, 0.912], [4.843, 8.073, 5.411], [7.989, 0.703, 6.427], [8.328, 9.215, 8.141], [1.17, 8.904, 4.929], [3.23, 10.347, 10.187], [10.282, 8.102, 9.942], [6.223, 0.768, 1.057], [6.997, 6.973, 3.875], [6.873, 1.796, 9.001], [2.814, 7.872, 0.728], [0.855, 9.0, 7.498], [7.41, 1.271, 3.844], [8.1, 4.416, 8.251], [8.057, 6.118, 6.158], [1.313, 3.49, 5.828], [9.612, 7.259, 4.305], [4.595, 1.322, 3.544], [5.846, 9.669, 7.206], [9.604, 6.602, 8.152], [0.596, 4.004, 2.426], [7.849, 8.697, 5.623], [10.106, 0.252, 10.024], [10.011, 5.305, 0.385], [3.39, 5.279, 6.916], [3.923, 8.057, 8.163], [6.479, 3.37, 0.621], [3.203, 9.807, 6.489], [1.481, 7.308, 2.898], [6.924, 6.718, 8.502], [6.003, 9.306, 2.769], [8.346, 9.211, 0.982], [9.809, 2.684, 0.519], [9.73, 2.203, 8.335], [4.358, 6.786, 2.99], [2.753, 1.974, 1.569], [7.717, 3.033, 6.015], [1.839, 1.965, 3.811], [2.925, 9.64, 2.717], [4.383, 6.086, 9.75], [1.912, 6.081, 9.39], [3.203, 4.828, 1.627], [1.662, 2.014, 9.637]], "Si": [[1.587, 9.717, 6.272], [7.456, 9.639, 6.876], [6.006, 2.015, 10.354], [0.032, 1.812, 9.734], [9.8, 4.077, 1.394], [0.804, 7.394, 4.403], [8.1, 5.94, 7.753], [4.486, 8.874, 6.736], [8.205, 1.75, 5.131], [9.86, 9.366, 0.522], [8.129, 7.218, 4.955], [4.23, 5.203, 2.943], [0.897, 2.103, 5.181], [1.972, 8.575, 2.028], [6.846, 4.576, 1.646], [3.008, 1.507, 10.403]], "Ti": [[8.038, 2.647, 7.806]]}}, "structure_relaxed_by_dft": {"cubic_cell_side_angstrom": 10.418, "positions_angstrom": {"Al": [[2.987, 6.07, 0.418], [5.524, 7.845, 3.799], [6.031, 0.705, 3.021], [6.047, 6.736, 9.964], [9.841, 8.461, 8.208], [3.896, 8.787, 9.921], [3.373, 6.273, 8.236], [2.176, 3.416, 2.666], [2.367, 4.836, 5.607], [6.644, 9.405, 1.108], [0.165, 6.356, 9.635], [3.036, 0.878, 3.049]], "O": [[0.603, 9.371, 1.629], [4.417, 2.182, 9.97], [1.152, 0.816, 6.128], [8.359, 4.252, 2.157], [5.668, 4.456, 2.805], [5.591, 8.463, 0.009], [3.202, 4.385, 3.976], [1.424, 6.245, 5.299], [9.749, 1.962, 4.743], [6.739, 5.983, 0.908], [4.846, 8.06, 5.415], [7.978, 0.707, 6.418], [8.326, 9.22, 8.122], [1.205, 8.879, 4.914], [3.232, 10.336, 10.19], [10.283, 8.128, 9.93], [6.211, 0.777, 1.062], [7.007, 6.943, 3.865], [6.862, 1.82, 8.996], [2.807, 7.857, 0.728], [0.874, 8.964, 7.485], [7.391, 1.317, 3.854], [8.11, 4.424, 8.297], [8.062, 6.113, 6.153], [1.321, 3.472, 5.832], [9.612, 7.271, 4.319], [4.573, 1.311, 3.574], [5.844, 9.67, 7.208], [9.604, 6.615, 8.15], [0.599, 4.016, 2.437], [7.8, 8.68, 5.612], [10.1, 0.276, 10.023], [10.014, 5.347, 0.416], [3.414, 5.284, 6.9], [3.918, 8.063, 8.157], [6.467, 3.379, 0.628], [3.211, 9.818, 6.458], [1.456, 7.3, 2.882], [6.918, 6.717, 8.488], [6.015, 9.312, 2.786], [8.348, 9.215, 0.979], [9.822, 2.724, 0.495], [9.747, 2.201, 8.312], [4.371, 6.764, 3.005], [2.753, 1.952, 1.574], [7.745, 3.054, 6.042], [1.823, 1.94, 3.815], [2.929, 9.619, 2.716], [4.382, 6.103, 9.741], [1.908, 6.082, 9.384], [3.212, 4.819, 1.619], [1.669, 2.011, 9.636]], "Si": [[1.598, 9.701, 6.257], [7.449, 9.646, 6.854], [6.002, 2.026, 10.349], [0.036, 1.83, 9.722], [9.802, 4.092, 1.402], [0.805, 7.377, 4.399], [8.105, 5.94, 7.744], [4.496, 8.883, 6.726], [8.196, 1.77, 5.144], [9.861, 9.385, 0.516], [8.126, 7.212, 4.953], [4.231, 5.182, 2.941], [0.881, 2.094, 5.186], [1.96, 8.574, 2.029], [6.846, 4.571, 1.659], [3.009, 1.501, 10.405]], "Ti": [[8.05, 2.677, 7.826]]}}, "run_times": ["a learned potential's quench at 7 K/ps in LAMMPS, 4 melts to a run, 4 runs (401 atoms): 3,787 to 5,021 s each on 4 vCPUs (AMD EPYC).", "a learned potential's quench of 6 small cells in LAMMPS (81 atoms): 266 s on 4 vCPUs (AMD EPYC).", "r²SCAN relaxation, 6 runs (79 to 81 atoms): 35 to 63 s each on 16 vCPUs (Intel Xeon).", "r²SCAN single point, 6 runs (79 to 81 atoms): 6 to 15 s each on 16 vCPUs (Intel Xeon).", "HSE06 single point, 6 runs (79 to 81 atoms): 21 to 41 s each on 16 vCPUs (Intel Xeon)."]}